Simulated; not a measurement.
{"formula": "Ni9InSi2", "space_group": "P4/mmm", "property": "magnetic ground state among collinear orders", "method": {"name": "r²SCAN", "program": "dft", "known_error": "On metals of V to Ni other than oxides and halides in our tests, it told rightly whether a magnet has a net moment or is an antiferromagnet in 82 of 96, made strong magnets' net moments 14% too large on average, and gave moments to 13 of 22 that have no magnetic order. Its competing phases and elements may have used any of our builds. Put on one zero, their energies agreed within 0.13 meV per atom in nine of ten, but about one magnetic run in fifty ended in another state."}, "notes": ["The moments are spins alone, and a site's is that within a sphere whose radius is about 0.4 of its atom's shortest bond.", "A label such as Ni1 counts that element's sites, in the structure's order.", "Moments that are too large can reverse the polarisation's sign, as they do in iron.", "In our tests r²SCAN made most magnetic metals' net moments too large, a few by over half. A weak moment can be several times too large, and even a large one may not be real."], "caution": "Some of these results are doubtful; see the notes after them.", "values": {"magnetic_order": "ferromagnetic", "kind_of_order_is_decided_in_this_method": false, "net_moment_μB_per_formula_unit": 1.27, "magnetisation_T": 0.11, "site_moments_μB": {"Ni1": 0.07, "Ni2": 0.18, "Ni3": 0.25, "Ni4": 0.16}, "spin_polarisation_at_fermi_level_percent": -68, "list_of_orders": [{"order": "parallel spins", "energy_meV_per_magnetic_atom": 0}, {"order": "spins opposed in none of the Ni3–Ni3 pairs at 3.34 Å and all of the Ni4–Ni4 pairs at 3.93 Å", "energy_meV_per_magnetic_atom": 0.0}, {"order": "parallel spins on Ni3 with the smaller Ni3 and Ni4 opposed (0.2 μB on only 1/8 of the Ni)", "energy_meV_per_magnetic_atom": 4.8}]}, "structure": {"cell": {"a": 3.551, "c": 10.601}, "sites": [["Ni", "1a", 0, 0, 0], ["Ni", "2e", 0, 0.5, 0.5], ["Ni", "2g", 0, 0, 0.3425], ["Ni", "4i", 0, 0.5, 0.1854], ["In", "1c", 0.5, 0.5, 0], ["Si", "2h", 0.5, 0.5, 0.3382]], "relaxed_in": "r²SCAN", "starting_structure": "a guess, made by putting other elements into a known structure and scaling its cell"}, "ground_state": {"method": "r²SCAN", "program": "dft", "energy_above_hull_meV_per_atom": 34}, "notes_on_the_results": {"notes": ["By their coarse meshes of k-points, the list's energies can be several meV off.", "The polarisation is averaged over about 0.1 eV, and is negative since it favours the minority spin.", "The magnetic order is undecided, since the lowest states are too close to rank with confidence. One of them has opposed spins and no net moment, and the values are for another. DFT often gives a metal weak moments that the real one lacks, so this one's may not be real.", "This is the lowest state found from 57 collinear starts. The list's distances and energies, per magnetic atom, are from rougher runs with fewer k-points, on the structure relaxed from parallel spins. With the full k-points, and relaxed only where that promised a gain, the best other state lies 0.1 meV per magnetic atom higher. The list leaves out the state without moments, which lies at +5.3. The atoms that count as magnetic here are 8/9 of the Ni."]}}